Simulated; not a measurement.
{"material": "P6₃/mmc Zr(0001) on Fm-3m Li₂O(111)", "family": "metals on semiconductors and insulators", "design": {"substrate": "Li2O", "film": "Zr", "fit": 1}, "method": "One abrupt interface between two stoichiometric slabs in vacuum, at 0 K, with the film strained to the substrate. Indices are on the axes of each space group's standard setting. Each crystal was relaxed beforehand in r²SCAN+rVV10 in VASP. The learned potential PET-MAD ranked its faces and endings, and with D3 chose the arrangement, and but for magnetic metals and some other magnets set the film's thinning and inner displacements and each slab's far face, which DFT holds as they are. r²SCAN+rVV10 in our DFT code (PAW, 480 eV, dipole correction) relaxed up to 6 Å on each side of the interface, and the same atoms of each slab alone, for up to three pairs of endings. The values are those of the pair with the highest work of separation less the cost of its two cuts, which is the potential's less what the bare slabs gain in DFT. Band edges are those of the unstrained bulk crystals in HSE06, plus any spin–orbit shift from r²SCAN in VASP, lined up by the atoms' potentials in each slab's middle, and followed to the interface along any field there.", "check_against_measurements": {"summary": "The barriers were compared with published measurements on 249 pairs, whatever face was measured and with a pair's two barriers related by its measured gap, and were 0.45 eV off for electrons and 0.53 for holes (root mean square), with the largest misses on wide gaps. Their differences between two substrates under one metal beat predicting none, though for electrons only narrowly without the gaps of over 5 eV, but those between two metals on one substrate didn't: they were 0.44 eV off against 0.38, though 70% of those measured at 0.2 eV or more had the right sign. The works were compared with those of 62 pairs, mostly from liquid drops on ceramics or glass and then raised by 28% (the median by which the solid metals' calculated surface energies exceed their liquids' measured surface tensions), and were 0.76 J/m² too high on average, most of all on nitrides, SiC and diamond, and their differences were worse than predicting none (1.04 against 0.54 J/m²). The dipole is unchecked. Where two metals' barriers were calculated to differ by 0.65 eV or more, the measured difference was typically a third of that, so a ranking of metals is the calculation's, and may not hold in real contacts. The 25 electron barriers that were calculated at 0.6 eV or less, with 1.5 eV or more for holes, were 0.5 eV too low on average. About a fifth of the library was added after this comparison: most of its magnets, ordered alloys and semimetals, every crystal of over 24 atoms, and those with Pr, Nd or a noble gas. Eleven electron barriers with those metals, seven of them Cr's, were then 0.77 eV off, or 0.43 without Cr on BN, which was 2.2 eV too low. Three more were stopped unfinished.", "properties": {"electron barrier": {"bar": "missed, with an error in a change of substrate of 0.63 eV, against a bar of 0.40 and 1.31 for predicting no change", "least_change_taken_as_resolved": "0.65 eV"}, "hole barrier": {"bar": "missed, with an error in a change of substrate of 0.80 eV, against a bar of 0.40 and 1.71 for predicting no change", "least_change_taken_as_resolved": "0.8 eV"}}, "failed": {"a barrier's change between two metals on one substrate": "an error of 0.44 eV, against a bar of 0.40 and 0.38 for predicting no change", "work of separation": "an error in a change of 1.04 J/m², against a bar of 0.45 and 0.54 for predicting no change"}}, "known_limit": "Against measurements of liquid metals on crystals with a gap, this method's works of separation did worse than predicting no change. They are those of ideal, clean faces, and can be many times the measured ones, above all on diamond, SiC and nitrides. Our DFT code often warns that a k-mesh, which is shifted off Γ, lacks the crystal's symmetry. For 107 bulk crystals with that warning, the HSE06 gaps were within 0.1 eV of VASP's. Its effect on the slabs is untested.", "warnings": ["Nothing tests how far the two crystals would react in time, or whether this interface could be grown. Other faces, endings or oxygen contents can give very different values."], "caution": "Some of these results are doubtful; see the notes after them.", "substrate": {"formula": "Li2O", "space_group": "Fm-3m", "lattice_lengths_A": [4.565, 4.565, 4.565], "face": "(111)", "cells_in_the_ending": 1, "outer_planes_before_relaxing": "Li, O at 0.7 Å, Li at 1.3 Å, Li at 2.6 Å", "on_the_relaxed_bare_face": "each element's outermost atom lies at a depth of 0.0 Å for Li and 0.6 Å for O", "hse06_gap_eV": 6.67, "r2scan_rvv10_gap_without_spin_orbit_coupling_eV": 5.72, "spin_orbit_coupling_included": false, "bare_ionisation_energy_eV": 4.97, "bare_electron_affinity_eV": -1.69}, "film": {"formula": "Zr", "space_group": "P6_3/mmc", "lattice_lengths_A": [3.236, 3.236, 5.14], "face": "(0001)", "cells_in_the_ending": 1, "outer_planes_before_relaxing": "Zr, Zr at 2.6 Å", "note": "The lattice lengths are the unstrained crystal's, and the bare levels the strained film's.", "bare_work_function_eV": 4.4}, "fit": "1 cell of Zr(0001) on 1 of Li₂O(111), with [1-210] along [10-1], in 9.0 Å² and 26 atoms; the film is strained by −0.3% and −0.3% in the plane and +0.2% along its normal", "values": {"electron_barrier_eV": 2.35, "hole_barrier_eV": 4.32, "work_of_separation_J_per_m2": 0.9, "shortest_distance_across_A": 2.74, "interface_dipole_eV": 3.74}, "standard_errors": {}, "definitions": {"electron_barrier_eV": "The substrate's conduction edge less the Fermi level.", "hole_barrier_eV": "The Fermi level less the substrate's valence edge.", "work_of_separation_J_per_m2": "The energy to part the interface into two relaxed slabs, with the film still strained.", "shortest_distance_across_A": "The shortest distance between an atom of the substrate and one of the film.", "interface_dipole_eV": "How far joining raises the film's levels against the substrate's, from where a common vacuum level puts them."}, "search": ["the learned potential PET-MAD, with D3's dispersion, relaxed 32 placings, and has a work of separation of 1.60 J/m² for this one", "Li₂O ends, before relaxing and in one cell of its face, in Li, O at 0.7 Å, Li at 1.3 Å, Li at 2.6 Å", "Zr ends, before relaxing and in one cell of its face, in Zr, Zr at 2.6 Å"], "other_endings": [], "bonding": "shortest distance across 2.74 Å (Zr–O, the film's atom first); contacts within 1.17 times their covalent radii and 0.7 Å of both atoms' shortest: Zr–O 11.1 per nm² at 2.74 Å, Zr–Li 33.3 per nm² at 2.87–2.88 Å", "structure": {"cell_A": [[3.228, 0.0, 0.0], [-1.614, 2.795, 0.0], [0.0, 0.0, 43.2]], "symbols": "Li O Li Li O Li Li O Li Li O Li Li O Li Li O Li Li O Li Zr Zr Zr Zr Zr", "substrate_atoms": 21, "positions_from_the_learned_potential_A": [[0.0, 1.86, 7.03], [-1.61, 2.79, 7.66], [1.62, 0.93, 8.32], [1.61, 2.79, 9.63], [1.62, 0.93, 10.29], [0.0, 1.86, 10.93], [1.61, 0.93, 12.24], [-0.0, 1.86, 12.9], [-1.61, 2.8, 13.56], [-0.0, 1.86, 14.87], [-1.61, 2.8, 15.53], [1.61, 0.93, 16.19], [-1.61, 2.8, 17.51], [1.61, 0.93, 18.17], [-0.0, 1.86, 18.83], [1.61, 0.93, 20.1], [0.0, 1.86, 20.81], [0.0, 0.0, 21.39], [0.0, 1.86, 22.73], [1.61, 2.79, 23.4], [1.61, 0.93, 23.86], [1.61, 2.79, 36.17], [0.01, 1.87, 33.74], [0.01, 0.0, 31.13], [-0.01, 1.87, 28.55], [1.61, 2.79, 25.97]], "relaxed_positions_A": [[0.0, 1.86, 7.03], [-1.61, 2.79, 7.66], [1.62, 0.93, 8.32], [1.61, 2.79, 9.63], [1.62, 0.93, 10.29], [0.0, 1.86, 10.93], [1.61, 0.93, 12.24], [0.0, 1.86, 12.9], [-1.61, 2.8, 13.56], [0.0, 1.86, 14.87], [-1.61, 2.8, 15.53], [1.61, 0.93, 16.19], [-1.61, 2.8, 17.51], [1.61, 0.93, 18.17], [0.0, 1.86, 18.83], [1.61, 0.93, 20.13], [0.0, 1.86, 20.79], [0.0, -0.0, 21.43], [0.0, 1.86, 22.76], [1.62, 2.79, 23.4], [1.62, 0.93, 23.95], [1.59, 2.8, 36.28], [-0.02, 1.88, 33.85], [-0.02, 0.01, 31.24], [0.01, 1.86, 28.64], [1.61, 2.8, 26.14]], "largest_force_eV_per_A": 0.038}, "notes_on_the_results": {"warnings": ["The slab of Li₂O carries a field, by which its levels are put 0.22 eV lower at the interface than in its middle. The values are less sure for that."]}, "run_times": ["structure search with the learned potential PET-MAD and D3 (26 atoms): 65 s on 16 vCPUs (AMD EPYC).", "r²SCAN+rVV10 potentials and edges of a bulk crystal in our DFT code (3 atoms): 4 s on 16 vCPUs (AMD EPYC).", "HSE06 band edges of a bulk crystal in our DFT code (3 atoms): 4 s on 16 vCPUs (AMD EPYC).", "r²SCAN+rVV10 relaxation of a slab in our DFT code (26 atoms): 88 s on 16 vCPUs (AMD EPYC).", "r²SCAN+rVV10 single point of a slab in our DFT code (26 atoms): 95 s on 16 vCPUs (AMD EPYC).", "r²SCAN+rVV10 relaxation of a slab in our DFT code, 2 runs (5 to 21 atoms): 17 to 18 s each on 16 vCPUs (AMD EPYC).", "r²SCAN+rVV10 single point of a slab in our DFT code, 2 runs (5 to 21 atoms): 7 to 12 s each on 16 vCPUs (AMD EPYC)."]}